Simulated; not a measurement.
{"formula": "La8Sn3Te4S", "space_group": "R-3m", "property": "plasma frequency and Fermi velocity", "method": {"name": "r²SCAN+rVV10", "program": "The DFT code and BoltzTraP2 26.3.1", "known_error": "In our tests on 28 metals, its plasma frequencies missed the measured ones by 13% in the median and were mostly too high, most of all in the magnets Fe and FeSn, at 1.7 and 2.6 times the measured."}, "notes": ["BoltzTraP2 interpolated the bands from 781 irreducible k-points. The sums over the Fermi surface are at 300 K, without spin–orbit coupling. The plasma frequency is Drude's, unscreened. All electrons are taken to have one mean free path λ, which isn't calculated. Correlations that make electrons heavier are left out."], "structure": {"cell": {"a": 9.103, "c": 22.468}, "sites": [["La", "6c", 0, 0, 0.2471], ["La", "18h", 0.1694, 0.8306, 0.0888], ["Sn", "9d", 0.5, 0, 0.5], ["Te", "3a", 0, 0, 0], ["Te", "9e", 0.5, 0, 0], ["S", "3b", 0, 0, 0.5]], "relaxed_in": "r²SCAN+rVV10", "starting_structure": "a guess, made by putting other elements into a known structure and scaling its cell"}, "values": {"plasma_frequency_eV": 2.81, "rms_fermi_velocity_1e5_m_per_s": 5.62, "resistivity_times_mean_free_path_1e-16_ohm_m2": 34.8, "lowest_plasma_frequency_eV": 2.81, "highest_plasma_frequency_eV": 2.82, "resistivity_times_mean_free_path_along_best_axis_1e-16_ohm_m2": 34.6, "resistivity_times_mean_free_path_along_worst_axis_1e-16_ohm_m2": 35.0}, "ground_state": {"method": "r²SCAN+rVV10", "program": "dft", "energy_above_hull_meV_per_atom": 28, "magnetic_order": "none"}, "notes_on_the_results": {"notes": ["The plasma frequency is 2.81 eV in the ab plane and 2.82 along c, with a root mean square of 2.81. On their own k-mesh, these sums have 0.32 states per eV and atom at the Fermi level.", "The resistivity times λ is 35.0 × 10⁻¹⁶ Ω m² in the ab plane and 34.6 along c, with a harmonic mean of 34.8."]}, "run_times": {"this_property": ["r²SCAN+rVV10 single point with band energies, 9 runs (16 atoms, 108 k-points): from 22 s (bands at 19 k-points) to 2.0 min (bands at 781 k-points) on 16 vCPUs, summing to 11 min.", "BoltzTraP2, band interpolation and Boltzmann transport, 5 runs (16 atoms, 4 bands): from 2 s (19 irreducible k-points) to 7 s (781 irreducible k-points) on 4 vCPUs (AMD EPYC), summing to 15 s.", "Together these used 2.8 vCPU-hours."]}}